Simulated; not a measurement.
{"material": "Fm-3m GeTe(100) on P-3m1 TiS₂(0001)", "family": "junctions of semiconductors and insulators", "design": {"substrate": "TiS2", "film": "GeTe Fm-3m", "fit": 1}, "method": "One abrupt interface between two stoichiometric slabs in vacuum, at 0 K, with the film strained to the substrate. The bulk runs that line the slabs up are on that build too, but HSE06's edges are from an earlier one, and keep the places that they have there against the middle of r²SCAN+rVV10's gap. Indices are on the axes of each space group's standard setting. Each crystal was relaxed beforehand in r²SCAN+rVV10 in VASP. The learned potential PET-MAD ranked its faces and endings, and with D3 chose the arrangement, and but for magnetic metals and some other magnets set the film's thinning and inner displacements and each slab's far face, which DFT at first holds as they are. On earlier builds of our DFT code (PAW, 480 eV, dipole correction), r²SCAN+rVV10 first relaxed up to 6 Å on each side of the interface, and the same atoms of each slab alone, for up to three pairs of endings. The reported pair is the one that then had the highest work of separation less the cost of its two cuts, which is the potential's less what the bare slabs gain in DFT. Our DFT code's own optimiser moved every atom of the film, in the joined cell and alone, and the substrate's outer layers in the joined cell. The bare substrate stayed as it was. In the joined cell and the film alone the film also started from the evenly strained crystal's heights, and the lower result counts. Band edges are those of the unstrained bulk crystals in HSE06, plus any spin–orbit shift, lined up by the atoms' potentials in each slab's middle, and followed to the interface along any field there. The spin–orbit shifts of GeTe are HSE06's own, on that build. They're how far the whole zone's edges move, against the mean potential, when the coupling is turned on.", "check_against_measurements": {"summary": "The valence offsets were compared with published measurements on 103 pairs, whatever face was measured, and the conduction offsets on 40, many of them derived from measured gaps. They were 0.91 and 0.93 eV off (root mean square). Half of the valence offsets were within 0.38 eV, but 19 missed by over 1 eV, and the worst by 3.9 eV. Sorted afterwards, those with a face that is said to be made neutral by a partly filled plane, or with a warning of a field, did no better than predicting no change, and those with a gap of over 6 eV were about 1.2 eV off. The work and the dipole are unchecked. About a fifth of the library was added after this comparison: most of its magnets, ordered alloys and semimetals, every crystal of over 24 atoms, and those with Pr, Nd or a noble gas.", "properties": {"valence offset": {"bar": "missed, with a mean error in a change of 0.92 eV, against a bar of 0.35 and 1.76 for predicting no change", "least_change_taken_as_resolved": "0.95 eV"}, "conduction offset": {"bar": "missed, with a mean error in a change of 0.70 eV, against a bar of 0.35 and 1.42 for predicting no change", "least_change_taken_as_resolved": "0.95 eV"}}}, "known_limit": "Our DFT code often warns that a k-mesh, which is shifted off Γ, lacks the crystal's symmetry. For 107 bulk crystals with that warning, the HSE06 gaps were within 0.1 eV of VASP's. Its effect on the slabs is untested.", "warnings": ["Nothing tests how far the two crystals would react in time, or whether this interface could be grown. Other faces, endings or oxygen contents can give very different values."], "caution": "Some of these results are doubtful; see the notes after them.", "substrate": {"formula": "TiS2", "space_group": "P-3m1", "lattice_lengths_A": [3.412, 3.412, 5.724], "face": "(0001)", "cells_in_the_ending": 1, "outer_planes_before_relaxing": "S, Ti at 1.4 Å, S at 2.8 Å", "on_the_relaxed_bare_face": "each element's outermost atom lies at a depth of 0.0 Å for S and 1.4 Å for Ti", "hse06_gap_eV": 0.61, "r2scan_rvv10_gap_without_spin_orbit_coupling_eV": 0.13, "spin_orbit_coupling_included": false, "bare_ionisation_energy_eV": 6.28, "bare_electron_affinity_eV": 5.66}, "film": {"formula": "GeTe", "space_group": "Fm-3m", "lattice_lengths_A": [5.945, 5.945, 5.945], "face": "(100)", "cells_in_the_ending": 1, "outer_planes_before_relaxing": "GeTe, GeTe at 3.0 Å", "on_the_relaxed_bare_face": "each element's outermost atom lies at a depth of 0.0 Å for Te and 0.3 Å for Ge", "note": "The lattice lengths are the unstrained crystal's, and the bare levels the strained film's.", "hse06_gap_eV": 0.26, "r2scan_rvv10_gap_without_spin_orbit_coupling_eV": 0.12, "spin_orbit_coupling_included": true, "bare_ionisation_energy_eV": 4.27, "bare_electron_affinity_eV": 4.01}, "fit": "3 cells of GeTe(100) on 5 of TiS₂(0001), with [001] along [1-100], in 50.4 Å² and 108 atoms; the film is strained by −0.6% and −4.3% in the plane, and started at +1.0% along its normal", "values": {"valence_offset_eV": null, "conduction_offset_eV": null, "work_of_separation_J_per_m2": null, "shortest_distance_across_A": 2.44, "interface_dipole_eV": null, "alignment": null}, "standard_errors": {"valence_offset_eV": null, "conduction_offset_eV": null, "interface_dipole_eV": null}, "definitions": {"valence_offset_eV": "The film's valence edge less the substrate's.", "conduction_offset_eV": "The film's conduction edge less the substrate's.", "work_of_separation_J_per_m2": "The energy to part the interface into two relaxed slabs, with the film still strained.", "shortest_distance_across_A": "The shortest distance between an atom of the substrate and one of the film.", "interface_dipole_eV": "How far joining raises the film's levels against the substrate's, from where a common vacuum level puts them.", "standard_errors": "Rough allowances for a field in a slab, charge in r²SCAN's bands or a semimetal's gap on the k-mesh. They aren't statistical, and leave out the method's own error."}, "search": ["TiS₂ ends, before relaxing and in one cell of its face, in S, Ti at 1.4 Å, S at 2.8 Å", "GeTe ends, before relaxing and in one cell of its face, in GeTe, GeTe at 3.0 Å"], "other_endings": [], "bonding": "shortest distance across 2.44 Å (Ge–S, the film's atom first); contacts within 1.17 times their covalent radii and 0.7 Å of both atoms' shortest: Ge–S 2.0 per nm² at 2.44 Å", "structure": {"cell_A": [[0.0, 5.91, 0.0], [-8.53, -2.955, 0.0], [0.0, 0.0, 57.6]], "symbols": "S Ti S S Ti S S Ti S S Ti S S Ti S S Ti S S Ti S S Ti S S Ti S S Ti S S Ti S S Ti S S Ti S S Ti S S Ti S S Ti S S Ti S S Ti S S Ti S S Ti S Ge Te Ge Te Ge Te Ge Te Ge Te Ge Te Ge Te Ge Te Ge Te Ge Te Ge Te Ge Te Ge Te Ge Te Ge Te Ge Te Ge Te Ge Te Ge Te Ge Te Ge Te Ge Te Ge Te Ge Te", "substrate_atoms": 60, "positions_from_the_learned_potential_A": [[-5.12, 0.98, 6.78], [-6.83, -0.01, 8.19], [-6.83, 1.97, 9.6], [-5.12, 0.98, 12.51], [-6.82, 0.0, 13.91], [-6.82, 1.97, 15.32], [-5.12, 0.98, 18.23], [-6.82, 0.0, 19.64], [-6.82, 1.97, 21.05], [-5.12, 0.97, 23.98], [-6.9, 0.04, 25.35], [-6.85, 1.99, 26.79], [-1.71, 0.98, 6.78], [-3.42, -0.01, 8.19], [-3.41, 1.97, 9.6], [-1.71, 0.98, 12.51], [-3.41, 0.0, 13.91], [-3.41, 1.97, 15.32], [-1.71, 0.98, 18.23], [-3.41, 0.0, 19.64], [-3.41, 1.97, 21.05], [-1.71, 1.01, 23.92], [-3.34, 0.03, 25.35], [-3.39, 1.99, 26.79], [-3.41, 3.93, 6.78], [-5.12, 2.94, 8.19], [-5.12, -0.99, 9.6], [-3.41, 3.94, 12.51], [-5.12, 2.96, 13.91], [-5.12, -0.98, 15.32], [-3.41, 3.94, 18.23], [-5.12, 2.96, 19.64], [-5.12, -0.98, 21.05], [-3.44, 3.97, 23.96], [-5.12, 2.89, 25.36], [-5.12, -0.99, 26.81], [-6.83, -1.98, 6.78], [-0.0, 5.9, 8.19], [-0.0, 1.97, 9.6], [-6.82, -1.97, 12.51], [0.0, 0.0, 13.91], [-8.53, -0.98, 15.32], [-6.82, -1.97, 18.23], [0.0, 0.0, 19.64], [-8.53, -0.98, 21.05], [-6.8, -1.94, 23.96], [-8.51, -2.9, 25.31], [-0.03, 2.01, 26.75], [-0.0, 3.93, 6.78], [-1.71, 2.94, 8.19], [-1.71, 4.92, 9.6], [-0.0, 3.94, 12.51], [-1.71, 2.96, 13.91], [-1.71, 4.93, 15.32], [-0.0, 3.94, 18.23], [-1.71, 2.96, 19.64], [-1.71, 4.93, 21.05], [-8.53, 1.01, 23.92], [-1.72, 3.01, 25.31], [-1.68, 4.96, 26.75], [-2.3, 4.2, 50.67], [-2.23, 1.02, 50.82], [-2.28, 1.15, 48.01], [-2.24, 3.98, 47.85], [-2.27, 4.09, 44.98], [-2.24, 1.04, 44.8], [-2.27, 1.14, 41.98], [-2.24, 3.99, 41.8], [-2.27, 4.09, 38.98], [-2.24, 1.04, 38.8], [-2.27, 1.14, 35.98], [-2.24, 3.99, 35.8], [-2.32, 4.13, 32.72], [-2.22, 1.01, 32.82], [-2.26, 1.27, 30.03], [-2.28, 4.0, 29.9], [-7.99, -1.71, 50.67], [-7.92, 1.02, 50.82], [-7.97, 1.15, 48.01], [-7.93, -1.93, 47.85], [-7.96, -1.82, 44.98], [-7.93, 1.04, 44.8], [-7.96, 1.14, 41.98], [-7.93, -1.92, 41.8], [-7.96, -1.82, 38.98], [-7.93, 1.04, 38.8], [-7.96, 1.14, 35.98], [-7.93, -1.92, 35.8], [-7.88, -1.77, 32.71], [-7.93, 1.02, 32.82], [-7.95, 1.27, 30.03], [-7.9, -1.91, 29.89], [-5.14, 1.25, 50.67], [-5.07, 3.98, 50.82], [-5.12, 4.1, 48.01], [-5.08, 1.02, 47.85], [-5.11, 1.14, 44.98], [-5.08, 3.99, 44.8], [-5.11, 4.09, 41.98], [-5.08, 1.04, 41.8], [-5.11, 1.14, 38.98], [-5.08, 3.99, 38.8], [-5.11, 4.09, 35.98], [-5.08, 1.04, 35.8], [-5.1, 1.16, 32.73], [-5.08, 3.94, 32.92], [-5.11, -1.52, 29.24], [-5.09, 1.11, 29.88]], "relaxed_positions_A": [[-5.12, 0.98, 6.78], [-6.83, -0.01, 8.19], [-6.83, 1.97, 9.6], [-5.12, 0.98, 12.51], [-6.82, 0.0, 13.91], [-6.82, 1.97, 15.32], [-5.12, 0.98, 18.23], [-6.82, 0.0, 19.64], [-6.82, 1.97, 21.05], [-5.12, 0.96, 23.99], [-6.89, 0.03, 25.35], [-6.84, 1.98, 26.79], [-1.71, 0.98, 6.78], [-3.42, -0.01, 8.19], [-3.41, 1.97, 9.6], [-1.71, 0.98, 12.51], [-3.41, 0.0, 13.91], [-3.41, 1.97, 15.32], [-1.71, 0.98, 18.23], [-3.41, 0.0, 19.64], [-3.41, 1.97, 21.05], [-1.71, 1.0, 23.95], [-3.34, 0.03, 25.36], [-3.4, 1.97, 26.8], [-3.41, 3.93, 6.78], [-5.12, 2.94, 8.19], [-5.12, -0.99, 9.6], [-3.41, 3.94, 12.51], [-5.12, 2.96, 13.91], [-5.12, -0.98, 15.32], [-3.41, 3.94, 18.23], [-5.12, 2.96, 19.64], [-5.12, -0.98, 21.05], [-3.42, 3.95, 23.98], [-5.12, 2.9, 25.34], [-5.12, -1.01, 26.81], [-6.83, -1.98, 6.78], [-0.0, 5.9, 8.19], [-0.0, 1.97, 9.6], [-6.82, -1.97, 12.51], [0.0, 0.0, 13.91], [-8.53, -0.98, 15.32], [-6.82, -1.97, 18.23], [0.0, 0.0, 19.64], [-8.53, -0.98, 21.05], [-6.81, -1.96, 23.97], [-8.52, -2.92, 25.34], [-0.01, 2.01, 26.78], [-0.0, 3.93, 6.78], [-1.71, 2.94, 8.19], [-1.71, 4.92, 9.6], [0.0, 3.94, 12.51], [-1.71, 2.96, 13.91], [-1.71, 4.93, 15.32], [0.0, 3.94, 18.23], [-1.71, 2.96, 19.64], [-1.71, 4.93, 21.05], [-8.54, 1.0, 23.95], [-1.72, 2.99, 25.36], [-1.68, 4.96, 26.79], [-2.49, 3.62, 50.6], [-2.54, 0.47, 50.91], [-2.49, 0.64, 48.07], [-2.54, 3.46, 47.86], [-2.49, 3.71, 44.68], [-2.53, 0.56, 44.9], [-2.48, 0.77, 41.93], [-2.52, 3.55, 41.87], [-2.47, 3.79, 38.7], [-2.51, 0.66, 38.9], [-2.45, 0.88, 35.93], [-2.5, 3.65, 35.88], [-2.49, 3.89, 32.65], [-2.48, 0.77, 32.88], [-2.42, 1.04, 30.04], [-2.51, 3.78, 29.92], [-8.16, -2.29, 50.61], [-8.23, 0.47, 50.91], [-8.17, 0.64, 48.06], [-8.23, -2.45, 47.86], [-8.16, -2.2, 44.69], [-8.22, 0.56, 44.9], [-8.16, 0.76, 41.91], [-8.21, -2.36, 41.87], [-8.14, -2.12, 38.72], [-8.2, 0.66, 38.89], [-8.14, 0.88, 35.91], [-8.18, -2.26, 35.9], [-8.11, -2.05, 32.67], [-8.19, 0.76, 32.87], [-8.13, 1.04, 30.02], [-8.13, -2.14, 29.94], [-5.33, 0.67, 50.6], [-5.38, 3.42, 50.9], [-5.33, 3.59, 47.99], [-5.38, 0.51, 47.85], [-5.33, 0.75, 44.68], [-5.37, 3.51, 44.91], [-5.32, 3.7, 41.79], [-5.37, 0.6, 41.86], [-5.31, 0.81, 38.7], [-5.35, 3.61, 38.91], [-5.3, 3.78, 35.67], [-5.34, 0.69, 35.88], [-5.3, 0.83, 32.64], [-5.33, 3.69, 32.88], [-5.27, -1.74, 29.13], [-5.31, 0.88, 29.9]], "largest_force_eV_per_A": 0.027}, "notes_on_the_results": {"warnings": ["Spin–orbit coupling may close or invert GeTe's gap, so its edges may be out by a few tenths of an eV.", "The film is thin, and has vacuum above it, so one under an electrode could keep more polarisation. Where the cell is wide enough, it may have lost its field by splitting into columns that are polarised in opposite directions, in a pattern that depends on the cell and can differ between the joined cell and the film alone. The comparison with measurements had nearly rigid films, and doesn't test a freed one.", "In r²SCAN+rVV10 the joined cell has next to no gap, so charge may have passed between the crystals, which can keep the film polarised there. Its structure and bonding are less sure for that.", "The comparison with measurements had no search of the whole zone, and took every spin–orbit shift from r²SCAN, so it doesn't test how the edges of GeTe are found here."], "why_null": "Values of valence_offset_eV, conduction_offset_eV, work_of_separation_J_per_m2, interface_dipole_eV and alignment that aren't known to be sound are left out."}, "run_times": ["structure search with the learned potential PET-MAD and D3 (108 atoms): 123 s on 16 vCPUs (AMD EPYC).", "r²SCAN+rVV10 potentials and edges of a bulk crystal in our DFT code, 2 runs (2 to 3 atoms): 3 to 9 s each on 16 vCPUs (AMD EPYC, Intel Xeon).", "HSE06 band edges of a bulk crystal in our DFT code, 2 runs (2 to 3 atoms): 5 to 12 s each on 16 vCPUs (AMD EPYC, Intel Xeon).", "r²SCAN+rVV10 relaxation of a slab in our DFT code, 3 runs (48 to 108 atoms): 19 to 255 s each on 16 vCPUs (AMD EPYC).", "r²SCAN+rVV10 single point of a slab in our DFT code, 3 runs (48 to 108 atoms): 31 to 167 s each on 16 vCPUs (AMD EPYC).", "r²SCAN+rVV10 single point of a slab in our DFT code, 3 runs (108 atoms): 165 to 252 s each on 16 vCPUs (Intel Xeon).", "r²SCAN+rVV10 single point of a slab in our DFT code, 4 runs (48 to 60 atoms): 40 to 195 s each on 8 vCPUs (AMD EPYC, Intel Xeon).", "potentials and band edges of a bulk crystal in our DFT code, in r²SCAN+rVV10, 2 runs (2 to 3 atoms): 4 to 7 s each on 16 vCPUs (AMD EPYC, Intel Xeon).", "r²SCAN+rVV10 relaxation of a slab in our DFT code, by its own optimiser, 2 runs (108 atoms): 74 to 112 s each on 32 vCPUs (AMD EPYC).", "r²SCAN+rVV10 relaxation of a slab in our DFT code, by its own optimiser, 2 runs (48 atoms): 68 to 89 s each on 16 vCPUs (Intel Xeon).", "HSE06 band edges of TiS₂, at listed points and over the zone, in our DFT code (3 atoms): 8 s on 16 vCPUs (AMD EPYC).", "HSE06 band edges of GeTe, at listed points and over the zone, in our DFT code (2 atoms): 10 s on 16 vCPUs (AMD EPYC).", "HSE06 band edges of GeTe over the zone, without and with spin–orbit coupling, each started from r²SCAN, in our DFT code (2 atoms): 27 s on 16 vCPUs (Intel Xeon)."]}